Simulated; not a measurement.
{"material": "P-3m1 Ge₂Sb₂Te₅(0001) on F-43m CdS(111)A", "family": "junctions of semiconductors and insulators", "design": {"substrate": "CdS F-43m", "film": "Ge2Sb2Te5", "fit": 1}, "method": "One abrupt interface between two stoichiometric slabs in vacuum, at 0 K, with the film strained to the substrate. Indices are on the axes of each space group's standard setting. Each crystal was relaxed beforehand in r²SCAN+rVV10 in VASP. The learned potential PET-MAD ranked its faces and endings, and with D3 chose the arrangement, and but for magnetic metals and some other magnets set the film's thinning and inner displacements and each slab's far face, which DFT holds as they are. r²SCAN+rVV10 in our DFT code (PAW, 480 eV, dipole correction) relaxed up to 6 Å on each side of the interface, and the same atoms of each slab alone, for up to three pairs of endings. The values are those of the pair with the highest work of separation less the cost of its two cuts, which is the potential's less what the bare slabs gain in DFT. Band edges are those of the unstrained bulk crystals in HSE06, plus any spin–orbit shift from r²SCAN in VASP, lined up by the atoms' potentials in each slab's middle, and followed to the interface along any field there.", "check_against_measurements": {"summary": "The valence offsets were compared with published measurements on 103 pairs, whatever face was measured, and the conduction offsets on 40, many of them derived from measured gaps. They were 0.91 and 0.93 eV off (root mean square). Half of the valence offsets were within 0.38 eV, but 19 missed by over 1 eV, and the worst by 3.9 eV. Sorted afterwards, those with a face that is said to be made neutral by a partly filled plane, or with a warning of a field, did no better than predicting no change, and those with a gap of over 6 eV were about 1.2 eV off. The work and the dipole are unchecked. About a fifth of the library was added after this comparison: most of its magnets, ordered alloys and semimetals, every crystal of over 24 atoms, and those with Pr, Nd or a noble gas.", "properties": {"valence offset": {"bar": "missed, with a mean error in a change of 0.92 eV, against a bar of 0.35 and 1.76 for predicting no change", "least_change_taken_as_resolved": "0.95 eV"}, "conduction offset": {"bar": "missed, with a mean error in a change of 0.70 eV, against a bar of 0.35 and 1.42 for predicting no change", "least_change_taken_as_resolved": "0.95 eV"}}}, "known_limit": "Our DFT code often warns that a k-mesh, which is shifted off Γ, lacks the crystal's symmetry. For 107 bulk crystals with that warning, the HSE06 gaps were within 0.1 eV of VASP's. Its effect on the slabs is untested.", "warnings": ["Spin–orbit coupling may close or invert Ge₂Sb₂Te₅'s gap, which these edges don't allow for, so they may be out by a few tenths of an eV.", "Ge₂Sb₂Te₅ is a small ordered cell, which stands for a crystal whose mixed atoms are usually disordered. Its gap and band edges may differ from a random one's by a few tenths of an eV.", "Nothing tests how far the two crystals would react in time, or whether this interface could be grown. Other faces, endings or oxygen contents can give very different values."], "caution": "Some of these results are doubtful; see the notes after them.", "substrate": {"formula": "CdS", "space_group": "F-43m", "lattice_lengths_A": [5.862, 5.862, 5.862], "face": "(111)A", "cells_in_the_ending": 4, "outer_planes_before_relaxing": "Cd₃, S₄ at 0.8 Å", "on_the_relaxed_bare_face": "each element's outermost atom lies at a depth of 0.0 Å for Cd and 0.1 Å for S", "hse06_gap_eV": 2.11, "r2scan_rvv10_gap_without_spin_orbit_coupling_eV": 1.5, "spin_orbit_coupling_included": true, "bare_ionisation_energy_eV": 5.9, "bare_electron_affinity_eV": 3.79}, "film": {"formula": "Ge2Sb2Te5", "space_group": "P-3m1", "lattice_lengths_A": [4.243, 4.243, 17.33], "face": "(0001)", "cells_in_the_ending": 1, "outer_planes_before_relaxing": "Te, Sb at 1.7 Å", "on_the_relaxed_bare_face": "each element's outermost atom lies at a depth of 0.0 Å for Te, 1.7 Å for Sb and 5.5 Å for Ge", "note": "The lattice lengths are the unstrained crystal's, and the bare levels the strained film's.", "hse06_gap_eV": 0.33, "r2scan_rvv10_gap_without_spin_orbit_coupling_eV": 0.37, "spin_orbit_coupling_included": true, "bare_ionisation_energy_eV": 4.56, "bare_electron_affinity_eV": 4.23}, "fit": "4 cells of Ge₂Sb₂Te₅(0001) on 4 of CdS(111)A, with [2-1-10] along [10-1], in 59.5 Å² and 128 atoms; the film is strained by −2.3% and −2.3% in the plane and +2.4% along its normal", "values": {"valence_offset_eV": 0.89, "conduction_offset_eV": -0.88, "work_of_separation_J_per_m2": 0.38, "shortest_distance_across_A": 3.18, "interface_dipole_eV": -0.44, "alignment": "straddling (type I), with the lower conduction edge in Ge₂Sb₂Te₅ and the higher valence edge in Ge₂Sb₂Te₅"}, "standard_errors": {}, "definitions": {"valence_offset_eV": "The film's valence edge less the substrate's.", "conduction_offset_eV": "The film's conduction edge less the substrate's.", "work_of_separation_J_per_m2": "The energy to part the interface into two relaxed slabs, with the film still strained.", "shortest_distance_across_A": "The shortest distance between an atom of the substrate and one of the film.", "interface_dipole_eV": "How far joining raises the film's levels against the substrate's, from where a common vacuum level puts them."}, "search": ["the learned potential PET-MAD, with D3's dispersion, relaxed 32 placings of 2 pairs of endings, and has a work of separation of 0.40 J/m² for this one", "CdS(111)A is made neutral by a partly filled outer plane, and ends, before relaxing and in 4 cells of its face, in Cd₃, S₄ at 0.8 Å", "Ge₂Sb₂Te₅ ends, before relaxing and in one cell of its face, in Te, Sb at 1.7 Å"], "other_endings": ["in the same DFT with CdS ending in S, Cd₄ at 2.5 Å, which ranks 0.17 J/m² behind: valence offset +1.50 eV, conduction offset −0.28 eV, dipole −0.57 eV and work of separation 0.31 J/m², with a bare ionisation energy of 6.64 eV for CdS and Te–Cd nearest across (its joined cell's furthest atom, of S, moved 2.63 Å; less sure, for a rearranged joined cell and a rearranged bare slab)"], "bonding": "shortest distance across 3.18 Å (Te–Cd, the film's atom first); contacts within 1.17 times their covalent radii and 0.7 Å of both atoms' shortest: Te–Cd 5.0 per nm² at 3.18 Å", "structure": {"cell_A": [[8.29, 0.0, 0.0], [-4.145, 7.179, 0.0], [0.0, 0.0, 71.68]], "symbols": "Cd S S S S Cd Cd Cd Cd S S S S Cd Cd Cd Cd S S S S Cd Cd Cd Cd S S S S Cd Cd Cd Cd S S S S Cd Cd Cd Cd S S S S Cd Cd Cd Cd S S S S Cd Cd Cd Te Sb Te Ge Te Ge Te Sb Te Te Sb Te Ge Te Ge Te Sb Te Te Sb Te Ge Te Ge Te Sb Te Te Sb Te Ge Te Ge Te Sb Te Te Sb Te Ge Te Ge Te Sb Te Te Sb Te Ge Te Ge Te Sb Te Te Sb Te Ge Te Ge Te Sb Te Te Sb Te Ge Te Ge Te Sb Te", "substrate_atoms": 56, "positions_from_the_learned_potential_A": [[2.06, 1.18, 7.38], [2.07, 5.98, 8.2], [4.05, 2.34, 8.35], [-2.07, 6.07, 8.37], [0.08, 2.34, 8.37], [3.98, 7.07, 9.31], [6.21, 3.57, 9.0], [0.17, 7.08, 9.31], [2.07, 3.78, 9.3], [4.14, 7.18, 11.82], [6.22, 3.59, 11.61], [0.0, 7.18, 11.81], [2.07, 3.6, 11.81], [2.07, 1.2, 12.59], [-0.0, 4.79, 12.59], [6.22, 1.2, 12.59], [4.15, 4.79, 12.59], [2.07, 1.2, 15.13], [-0.0, 4.79, 15.13], [6.22, 1.2, 15.13], [4.15, 4.79, 15.13], [4.15, 2.39, 15.98], [2.07, 5.98, 15.98], [-0.0, 2.39, 15.98], [-2.07, 5.98, 15.98], [4.15, 2.39, 18.52], [2.07, 5.98, 18.52], [-0.0, 2.39, 18.52], [-2.07, 5.98, 18.52], [-2.07, 3.59, 19.36], [-0.0, 0.0, 19.36], [2.07, 3.59, 19.36], [4.15, 0.0, 19.36], [-2.07, 3.59, 21.9], [-0.0, 0.0, 21.9], [2.07, 3.59, 21.9], [4.15, 0.0, 21.9], [0.0, 4.79, 22.75], [2.07, 1.2, 22.75], [4.15, 4.79, 22.75], [6.22, 1.2, 22.75], [0.01, 4.78, 25.31], [2.08, 1.19, 25.27], [4.15, 4.79, 25.27], [6.23, 1.19, 25.27], [2.1, 5.99, 26.16], [4.15, 2.39, 26.05], [-2.09, 5.99, 26.16], [0.01, 2.36, 26.16], [2.27, 6.09, 28.68], [4.16, 2.4, 28.61], [-2.24, 6.09, 28.68], [0.02, 2.18, 28.68], [-1.92, 3.66, 28.91], [0.01, 7.03, 28.91], [1.96, 3.67, 28.91], [0.04, 2.34, 64.3], [0.05, 4.73, 62.55], [2.12, 3.54, 60.48], [0.04, 2.34, 58.79], [0.04, 4.73, 57.03], [2.11, 3.53, 55.28], [0.04, 2.34, 53.58], [0.04, 4.73, 51.5], [2.11, 3.54, 49.76], [0.04, 2.34, 46.57], [0.04, 4.73, 44.82], [2.11, 3.54, 42.74], [0.04, 2.34, 41.05], [0.04, 4.73, 39.29], [2.11, 3.53, 37.53], [0.04, 2.34, 35.83], [0.04, 4.73, 33.8], [2.12, 3.54, 32.06], [4.19, 2.34, 64.3], [4.19, 4.73, 62.55], [-2.03, 3.54, 60.48], [4.19, 2.34, 58.79], [4.19, 4.73, 57.03], [-2.03, 3.53, 55.28], [4.19, 2.34, 53.58], [4.19, 4.73, 51.5], [-2.03, 3.54, 49.76], [4.19, 2.34, 46.57], [4.19, 4.73, 44.82], [-2.03, 3.54, 42.74], [4.19, 2.34, 41.05], [4.19, 4.73, 39.29], [-2.03, 3.53, 37.53], [4.19, 2.34, 35.83], [4.19, 4.78, 33.76], [-2.03, 3.54, 32.06], [-2.03, 5.93, 64.3], [2.12, 1.14, 62.55], [0.04, 7.13, 60.48], [-2.03, 5.93, 58.79], [2.11, 1.14, 57.03], [0.04, 7.12, 55.28], [-2.03, 5.93, 53.58], [2.11, 1.14, 51.5], [0.04, 7.13, 49.76], [-2.03, 5.93, 46.57], [2.12, 1.14, 44.82], [0.04, 7.12, 42.74], [-2.03, 5.93, 41.05], [2.11, 1.14, 39.29], [0.04, 7.12, 37.53], [-2.03, 5.93, 35.84], [2.08, 1.11, 33.76], [0.05, 7.13, 32.06], [2.12, 5.93, 64.3], [6.27, 1.14, 62.55], [-4.1, 7.13, 60.48], [2.11, 5.93, 58.79], [6.26, 1.14, 57.03], [-4.1, 7.12, 55.28], [2.11, 5.93, 53.58], [6.26, 1.14, 51.5], [-4.1, 7.13, 49.76], [2.11, 5.93, 46.57], [6.26, 1.14, 44.82], [-4.1, 7.12, 42.74], [2.11, 5.93, 41.05], [6.26, 1.14, 39.29], [-4.1, 7.12, 37.53], [2.11, 5.94, 35.83], [6.31, 1.12, 33.76], [-4.1, 7.13, 31.94]], "relaxed_positions_A": [[2.06, 1.18, 7.38], [2.07, 5.98, 8.2], [4.05, 2.34, 8.35], [-2.07, 6.07, 8.37], [0.08, 2.34, 8.37], [3.98, 7.07, 9.31], [6.21, 3.57, 9.0], [0.17, 7.08, 9.31], [2.07, 3.78, 9.3], [4.14, 7.18, 11.82], [6.22, 3.59, 11.61], [0.0, 7.18, 11.81], [2.07, 3.6, 11.81], [2.07, 1.2, 12.59], [0.0, 4.79, 12.59], [6.22, 1.2, 12.59], [4.15, 4.79, 12.59], [2.07, 1.2, 15.13], [0.0, 4.79, 15.13], [6.22, 1.2, 15.13], [4.15, 4.79, 15.13], [4.15, 2.39, 15.98], [2.07, 5.98, 15.98], [0.0, 2.39, 15.98], [-2.07, 5.98, 15.98], [4.15, 2.39, 18.52], [2.07, 5.98, 18.52], [0.0, 2.39, 18.52], [-2.07, 5.98, 18.52], [-2.07, 3.59, 19.36], [0.0, 0.0, 19.36], [2.07, 3.59, 19.36], [4.15, 0.0, 19.36], [-2.07, 3.59, 21.9], [0.0, 0.0, 21.9], [2.07, 3.59, 21.9], [4.15, 0.0, 21.9], [0.0, 4.79, 22.75], [2.07, 1.2, 22.75], [4.15, 4.79, 22.75], [6.22, 1.2, 22.75], [0.01, 4.78, 25.32], [2.08, 1.19, 25.27], [4.15, 4.78, 25.27], [6.23, 1.19, 25.27], [2.11, 5.99, 26.16], [4.16, 2.39, 26.06], [-2.09, 5.99, 26.16], [0.01, 2.36, 26.16], [2.27, 6.09, 28.69], [4.16, 2.39, 28.63], [-2.25, 6.09, 28.7], [0.02, 2.17, 28.7], [-1.92, 3.66, 28.88], [0.01, 7.02, 28.88], [1.96, 3.66, 28.88], [0.03, 2.35, 64.3], [0.03, 4.75, 62.55], [2.1, 3.55, 60.48], [0.03, 2.35, 58.79], [0.03, 4.74, 57.03], [2.1, 3.55, 55.28], [0.03, 2.35, 53.58], [0.03, 4.74, 51.5], [2.1, 3.55, 49.76], [0.03, 2.35, 46.57], [0.03, 4.74, 44.82], [2.1, 3.55, 42.74], [0.03, 2.35, 41.05], [0.03, 4.74, 39.29], [2.1, 3.55, 37.53], [0.05, 2.34, 35.83], [0.02, 4.74, 33.81], [2.12, 3.53, 32.05], [4.18, 2.35, 64.3], [4.18, 4.75, 62.55], [-2.04, 3.55, 60.48], [4.17, 2.35, 58.79], [4.17, 4.74, 57.03], [-2.05, 3.55, 55.28], [4.17, 2.35, 53.58], [4.17, 4.74, 51.5], [-2.05, 3.55, 49.76], [4.17, 2.35, 46.57], [4.17, 4.74, 44.82], [-2.05, 3.55, 42.74], [4.17, 2.35, 41.05], [4.17, 4.74, 39.29], [-2.05, 3.55, 37.53], [4.19, 2.34, 35.84], [4.17, 4.79, 33.76], [-2.02, 3.54, 32.05], [-2.04, 5.94, 64.3], [2.11, 1.16, 62.55], [0.03, 7.14, 60.48], [-2.04, 5.94, 58.79], [2.1, 1.16, 57.03], [0.03, 7.14, 55.28], [-2.05, 5.94, 53.58], [2.1, 1.15, 51.5], [0.03, 7.14, 49.76], [-2.04, 5.94, 46.57], [2.1, 1.15, 44.82], [0.03, 7.14, 42.74], [-2.04, 5.94, 41.05], [2.1, 1.16, 39.29], [0.03, 7.14, 37.53], [-2.03, 5.93, 35.83], [2.06, 1.13, 33.76], [0.05, 7.12, 32.05], [2.1, 5.94, 64.3], [6.25, 1.16, 62.55], [-4.12, 7.14, 60.48], [2.1, 5.94, 58.79], [6.24, 1.16, 57.03], [-4.12, 7.14, 55.28], [2.1, 5.94, 53.58], [6.25, 1.15, 51.5], [-4.12, 7.14, 49.76], [2.1, 5.94, 46.57], [6.25, 1.15, 44.82], [-4.12, 7.14, 42.74], [2.1, 5.94, 41.05], [6.24, 1.16, 39.29], [-4.12, 7.14, 37.53], [2.12, 5.93, 35.83], [6.27, 1.14, 33.76], [-4.1, 7.13, 31.94]], "largest_force_eV_per_A": 0.029}, "notes_on_the_results": {"warnings": ["CdS's bare levels, and so the dipole, are those of its partly filled plane, and may be far from a real surface's. So may the line-up, where the crystals hardly bond."]}, "run_times": ["structure search with the learned potential PET-MAD and D3 (128 atoms): 426 s on 16 vCPUs (AMD EPYC).", "r²SCAN+rVV10 potentials and edges of a bulk crystal in our DFT code, 2 runs (2 to 9 atoms): 9 to 13 s each on 16 vCPUs (AMD EPYC, Intel Xeon).", "HSE06 band edges of a bulk crystal in our DFT code, 2 runs (2 to 9 atoms): 7 to 17 s each on 16 vCPUs (AMD EPYC, Intel Xeon).", "r²SCAN+rVV10 relaxation of a slab in our DFT code, 5 runs (56 to 128 atoms): 32 to 210 s each on 16 vCPUs (AMD EPYC, Intel Xeon).", "r²SCAN+rVV10 single point of a slab in our DFT code, 5 runs (56 to 128 atoms): 45 to 302 s each on 16 vCPUs (AMD EPYC)."]}